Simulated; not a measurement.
{"material": "P-31m Ta₂N(10-10) on P-42₁m AgYTe₂(001)", "family": "metals on semiconductors and insulators", "design": {"substrate": "AgYTe2", "film": "Ta2N", "fit": 1}, "method": "One abrupt interface between two stoichiometric slabs in vacuum, at 0 K, with the film strained to the substrate. Indices are on the axes of each space group's standard setting. Each crystal was relaxed beforehand in r²SCAN+rVV10 in VASP. The learned potential PET-MAD ranked its faces and endings, and with D3 chose the arrangement, and but for magnetic metals and some other magnets set the film's thinning and inner displacements and each slab's far face, which DFT holds as they are. r²SCAN+rVV10 in our DFT code (PAW, 480 eV, dipole correction) relaxed up to 6 Å on each side of the interface, and the same atoms of each slab alone, for up to three pairs of endings. The values are those of the pair with the highest work of separation less the cost of its two cuts, which is the potential's less what the bare slabs gain in DFT. Band edges are those of the unstrained bulk crystals in HSE06, plus any spin–orbit shift from r²SCAN in VASP, lined up by the atoms' potentials in each slab's middle, and followed to the interface along any field there.", "check_against_measurements": {"summary": "The barriers were compared with published measurements on 249 pairs, whatever face was measured and with a pair's two barriers related by its measured gap, and were 0.45 eV off for electrons and 0.53 for holes (root mean square), with the largest misses on wide gaps. Their differences between two substrates under one metal beat predicting none, though for electrons only narrowly without the gaps of over 5 eV, but those between two metals on one substrate didn't: they were 0.44 eV off against 0.38, though 70% of those measured at 0.2 eV or more had the right sign. The works were compared with those of 62 pairs, mostly from liquid drops on ceramics or glass and then raised by 28% (the median by which the solid metals' calculated surface energies exceed their liquids' measured surface tensions), and were 0.76 J/m² too high on average, most of all on nitrides, SiC and diamond, and their differences were worse than predicting none (1.04 against 0.54 J/m²). The dipole is unchecked. Where two metals' barriers were calculated to differ by 0.65 eV or more, the measured difference was typically a third of that, so a ranking of metals is the calculation's, and may not hold in real contacts. The 25 electron barriers that were calculated at 0.6 eV or less, with 1.5 eV or more for holes, were 0.5 eV too low on average. About a fifth of the library was added after this comparison: most of its magnets, ordered alloys and semimetals, every crystal of over 24 atoms, and those with Pr, Nd or a noble gas. Eleven electron barriers with those metals, seven of them Cr's, were then 0.77 eV off, or 0.43 without Cr on BN, which was 2.2 eV too low. Three more were stopped unfinished.", "properties": {"electron barrier": {"bar": "missed, with an error in a change of substrate of 0.63 eV, against a bar of 0.40 and 1.31 for predicting no change", "least_change_taken_as_resolved": "0.65 eV"}, "hole barrier": {"bar": "missed, with an error in a change of substrate of 0.80 eV, against a bar of 0.40 and 1.71 for predicting no change", "least_change_taken_as_resolved": "0.8 eV"}}, "failed": {"a barrier's change between two metals on one substrate": "an error of 0.44 eV, against a bar of 0.40 and 0.38 for predicting no change", "work of separation": "an error in a change of 1.04 J/m², against a bar of 0.45 and 0.54 for predicting no change"}}, "known_limit": "Against measurements of liquid metals on crystals with a gap, this method's works of separation did worse than predicting no change. They are those of ideal, clean faces, and can be many times the measured ones, above all on diamond, SiC and nitrides.", "warnings": ["Nothing tests how far the two crystals would react in time, or whether this interface could be grown. Other faces, endings or oxygen contents can give very different values."], "caution": "Some of these results are doubtful; see the notes after them.", "substrate": {"formula": "AgYTe2", "space_group": "P-42_1m", "lattice_lengths_A": [7.124, 7.124, 4.634], "face": "(001)", "cells_in_the_ending": 1, "outer_planes_before_relaxing": "Te₂, Y at 0.4 Å, Ag₂ at 1.3 Å, Y at 2.3 Å", "on_the_relaxed_bare_face": "each element's outermost atom lies at a depth of 0.0 Å for Te, 0.9 Å for Y and 1.4 Å for Ag", "hse06_gap_eV": 1.44, "r2scan_rvv10_gap_without_spin_orbit_coupling_eV": 1.08, "spin_orbit_coupling_included": true, "bare_ionisation_energy_eV": 5.09, "bare_electron_affinity_eV": 3.65}, "film": {"formula": "Ta2N", "space_group": "P-31m", "lattice_lengths_A": [5.279, 5.279, 4.923], "face": "(10-10)", "cells_in_the_ending": 1, "outer_planes_before_relaxing": "Ta₂N, Ta₂N at 1.5 Å", "on_the_relaxed_bare_face": "each element's outermost atom lies at a depth of 0.0 Å for N and 0.2 Å for Ta", "note": "The lattice lengths are the unstrained crystal's, and the bare levels the strained film's.", "bare_work_function_eV": 4.25}, "fit": "2 cells of Ta₂N(10-10) on 1 of AgYTe₂(001), with [1-21-3] along [100], in 50.8 Å² and 94 atoms; the film is strained by +2.3% and −4.6% in the plane and +1.0% along its normal", "values": {"electron_barrier_eV": 0.31, "hole_barrier_eV": 1.13, "work_of_separation_J_per_m2": 2.03, "shortest_distance_across_A": 2.38, "interface_dipole_eV": 0.29}, "standard_errors": {}, "definitions": {"electron_barrier_eV": "The substrate's conduction edge less the Fermi level.", "hole_barrier_eV": "The Fermi level less the substrate's valence edge.", "work_of_separation_J_per_m2": "The energy to part the interface into two relaxed slabs, with the film still strained.", "shortest_distance_across_A": "The shortest distance between an atom of the substrate and one of the film.", "interface_dipole_eV": "How far joining raises the film's levels against the substrate's, from where a common vacuum level puts them."}, "search": ["the learned potential PET-MAD, with D3's dispersion, relaxed 32 placings, and has a work of separation of 2.06 J/m² for this one", "AgYTe₂ ends, before relaxing and in one cell of its face, in Te₂, Y at 0.4 Å, Ag₂ at 1.3 Å, Y at 2.3 Å", "Ta₂N ends, before relaxing and in one cell of its face, in Ta₂N, Ta₂N at 1.5 Å"], "other_endings": [], "bonding": "shortest distance across 2.38 Å (N–Y, the film's atom first); contacts within 1.17 times their covalent radii and 0.7 Å of both atoms' shortest: N–Y 2.0 per nm² at 2.38 Å, Ta–Te 7.9 per nm² at 2.73–2.93 Å, Ta–Ag 3.9 per nm² at 2.90–2.98 Å", "structure": {"cell_A": [[7.124, 0.0, 0.0], [0.0, 7.124, 0.0], [0.0, 0.0, 50.4]], "symbols": "Te Te Y Ag Ag Y Te Te Te Te Y Ag Ag Y Te Te Te Te Y Ag Ag Y Te Te Te Te Y Ag Ag Y Te Te Te Te Y Ag Ag Y Te Te Ta Ta N Ta Ta N Ta Ta N Ta Ta N Ta Ta N Ta Ta N Ta Ta N Ta Ta N Ta Ta N Ta Ta N Ta Ta N Ta Ta N Ta Ta N Ta Ta N Ta Ta N Ta Ta N Ta Ta N Ta Ta N", "substrate_atoms": 40, "positions_from_the_learned_potential_A": [[2.02, 1.55, 7.52], [5.11, 5.59, 7.52], [7.12, 3.57, 8.38], [0.0, 0.0, 8.88], [3.56, 3.57, 8.88], [3.56, 0.0, 9.69], [1.51, 5.08, 10.35], [5.61, 2.05, 10.35], [2.12, 1.44, 12.22], [5.0, 5.68, 12.22], [0.0, 3.56, 12.61], [0.0, 0.0, 13.54], [3.56, 3.56, 13.54], [3.56, 0.0, 14.48], [1.44, 5.0, 14.87], [5.68, 2.12, 14.87], [2.12, 1.44, 16.85], [5.0, 5.68, 16.85], [0.0, 3.56, 17.24], [0.0, 0.0, 18.18], [3.56, 3.56, 18.18], [3.56, 0.0, 19.12], [1.44, 5.0, 19.5], [5.68, 2.12, 19.5], [2.12, 1.44, 21.49], [5.0, 5.68, 21.49], [0.0, 3.56, 21.87], [0.0, 0.0, 22.81], [3.56, 3.56, 22.81], [3.56, 0.0, 23.75], [1.43, 5.01, 24.13], [5.69, 2.12, 24.1], [2.23, 1.34, 26.32], [5.33, 5.86, 25.99], [0.03, 3.44, 26.43], [0.23, 0.46, 28.1], [3.5, 3.78, 25.79], [4.31, 7.01, 28.6], [1.63, 5.12, 28.42], [5.06, 2.86, 28.53], [6.89, 6.02, 42.73], [3.02, 5.25, 42.73], [4.95, 5.65, 42.88], [4.66, 0.01, 41.31], [5.24, 4.15, 41.31], [1.39, 5.64, 41.38], [2.84, 5.36, 39.79], [7.06, 5.93, 39.79], [4.95, 5.64, 39.76], [5.27, 4.14, 38.23], [4.63, 0.02, 38.24], [6.73, 0.3, 38.27], [2.89, 5.34, 36.71], [7.01, 5.95, 36.7], [6.73, 3.86, 36.7], [4.63, 0.03, 35.17], [5.27, 4.14, 35.17], [3.18, 3.85, 35.15], [7.05, 5.93, 33.62], [2.84, 5.36, 33.65], [4.95, 5.65, 33.64], [4.64, 0.03, 32.07], [5.26, 4.19, 32.1], [4.96, 2.12, 32.03], [2.98, 5.16, 30.77], [6.93, 6.0, 30.58], [4.93, 5.65, 30.48], [3.32, 2.46, 42.73], [6.58, 1.69, 42.73], [1.39, 2.09, 42.88], [1.1, 3.58, 41.31], [1.67, 0.59, 41.31], [4.95, 2.08, 41.38], [6.4, 1.8, 39.79], [3.5, 2.37, 39.79], [1.39, 2.08, 39.76], [1.71, 0.58, 38.23], [1.07, 3.59, 38.24], [3.17, 3.86, 38.27], [6.45, 1.78, 36.71], [3.45, 2.39, 36.7], [3.17, 0.3, 36.7], [1.07, 3.57, 35.19], [1.7, 0.57, 35.18], [6.73, 0.3, 35.14], [3.5, 2.36, 33.62], [6.39, 1.8, 33.62], [1.39, 2.05, 33.66], [1.04, 3.55, 32.18], [1.69, 0.56, 32.12], [1.36, 5.62, 32.05], [6.56, 1.7, 30.62], [3.33, 2.43, 30.66], [1.38, 2.09, 30.65]], "relaxed_positions_A": [[2.02, 1.55, 7.52], [5.11, 5.59, 7.52], [7.12, 3.57, 8.38], [0.0, 0.0, 8.88], [3.56, 3.57, 8.88], [3.56, 0.0, 9.69], [1.51, 5.08, 10.35], [5.61, 2.05, 10.35], [2.12, 1.44, 12.22], [5.0, 5.68, 12.22], [0.0, 3.56, 12.61], [0.0, 0.0, 13.54], [3.56, 3.56, 13.54], [3.56, 0.0, 14.48], [1.44, 5.0, 14.87], [5.68, 2.12, 14.87], [2.12, 1.44, 16.85], [5.0, 5.68, 16.85], [0.0, 3.56, 17.24], [0.0, 0.0, 18.18], [3.56, 3.56, 18.18], [3.56, 0.0, 19.12], [1.44, 5.0, 19.5], [5.68, 2.12, 19.5], [2.12, 1.44, 21.49], [5.0, 5.68, 21.49], [0.0, 3.56, 21.87], [0.0, 0.0, 22.81], [3.56, 3.56, 22.81], [3.56, 0.0, 23.75], [1.44, 5.0, 24.1], [5.68, 2.13, 24.08], [2.17, 1.33, 26.26], [5.33, 5.86, 25.95], [0.02, 3.45, 26.44], [0.23, 0.49, 28.16], [3.49, 3.77, 25.81], [4.35, 6.94, 28.6], [1.62, 5.13, 28.43], [5.05, 2.8, 28.51], [6.89, 6.03, 42.76], [3.03, 5.25, 42.76], [4.96, 5.65, 42.91], [4.67, 0.02, 41.34], [5.24, 4.16, 41.35], [1.4, 5.65, 41.42], [2.84, 5.37, 39.82], [7.07, 5.93, 39.82], [4.96, 5.65, 39.8], [5.28, 4.14, 38.27], [4.64, 0.03, 38.27], [6.74, 0.3, 38.3], [2.9, 5.34, 36.74], [7.02, 5.95, 36.74], [6.74, 3.87, 36.74], [4.63, 0.04, 35.17], [5.28, 4.14, 35.19], [3.18, 3.86, 35.18], [7.05, 5.94, 33.66], [2.84, 5.38, 33.68], [4.95, 5.66, 33.69], [4.65, 0.02, 32.07], [5.25, 4.2, 32.12], [4.97, 2.12, 32.05], [2.96, 5.18, 30.81], [6.96, 5.96, 30.6], [4.94, 5.63, 30.51], [3.33, 2.47, 42.76], [6.59, 1.69, 42.76], [1.4, 2.09, 42.91], [1.11, 3.58, 41.34], [1.68, 0.59, 41.35], [4.96, 2.09, 41.42], [6.41, 1.8, 39.82], [3.51, 2.37, 39.82], [1.39, 2.08, 39.8], [1.72, 0.58, 38.27], [1.08, 3.59, 38.27], [3.18, 3.87, 38.3], [6.46, 1.78, 36.74], [3.46, 2.39, 36.74], [3.18, 0.3, 36.74], [1.08, 3.59, 35.21], [1.72, 0.58, 35.21], [6.73, 0.3, 35.18], [3.51, 2.37, 33.64], [6.41, 1.81, 33.66], [1.4, 2.06, 33.71], [1.06, 3.54, 32.18], [1.68, 0.58, 32.14], [1.35, 5.64, 32.08], [6.56, 1.7, 30.67], [3.35, 2.38, 30.69], [1.39, 2.09, 30.64]], "largest_force_eV_per_A": 0.078}, "notes_on_the_results": {"warnings": ["The joined cell has rearranged, moving an atom of Ag in AgYTe₂ by 1.6 Å, and another search could end elsewhere."]}, "run_times": ["structure search with the learned potential PET-MAD and D3 (94 atoms): 168 s on 16 vCPUs (AMD EPYC).", "r²SCAN+rVV10 potentials and edges of a bulk crystal in our DFT code (8 atoms): 6 s on 16 vCPUs (AMD EPYC).", "HSE06 band edges of a bulk crystal in our DFT code (8 atoms): 19 s on 16 vCPUs (AMD EPYC).", "r²SCAN+rVV10 relaxation of a slab in our DFT code, 3 runs (40 to 94 atoms): 24 to 202 s each on 16 vCPUs (AMD EPYC).", "r²SCAN+rVV10 single point of a slab in our DFT code, 3 runs (40 to 94 atoms): 71 to 405 s each on 16 vCPUs (AMD EPYC)."]}